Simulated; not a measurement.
{"material": "amorphous Si₅₈Ta₂₈Al₁₄ oxynitride with 22% N", "family": "silicate, aluminate and oxynitride glasses", "design": {"Al": 14, "Mg": 0, "Sr": 0, "La": 0, "Y": 0, "Sc": 0, "Ta": 28, "Ti": 0, "nitrogen": 22}, "nominal_atomic_percent": {"Si": 20.25, "Ta": 9.77, "Al": 4.89, "O": 50.77, "N": 14.32}, "method": "One small cell of this glass, which a learned potential quenched from the melt. r²SCAN in the DFT code relaxed the atoms without spin, in a cell whose volume the potential had set, and HSE06 was run on the result. A gap lies between a cell's highest filled and lowest empty levels at Γ, so tail and defect states count. The formation energy is from the elements' crystals and O₂ and N₂ molecules, with no correction. The quench is many orders of magnitude faster than any real melt's, and the glass has no hydrogen or pores, so a deposited film may be denser or lighter. This composition may crystallise, unmix or lose nitrogen when it is really melted.", "check_against_measurements": "None of these values has been checked against measurements.", "atoms_in_the_cell": {"Al": 5, "N": 11, "O": 41, "Si": 15, "Ta": 8}, "shows_crystalline_order": false, "formation_energy_ev_per_atom": -2.498, "r2scan_gap_ev": 3.411, "hse06_gap_ev": 4.365, "relaxation": {"converged": true, "steps": 9, "energy_change_ev": -0.259, "largest_force_left_ev_per_angstrom": 0.035}, "structure_from_the_learned_potential": {"cubic_cell_side_angstrom": 10.425, "positions_angstrom": {"Al": [[2.858, 10.159, 0.837], [4.782, 7.688, 5.065], [0.693, 3.665, 4.599], [4.221, 3.444, 7.271], [6.788, 10.28, 4.799]], "N": [[2.965, 9.277, 9.635], [7.367, 9.915, 3.013], [7.889, 0.872, 7.861], [1.356, 7.303, 0.563], [0.717, 3.186, 2.809], [2.482, 9.116, 2.337], [8.004, 6.383, 10.115], [3.142, 6.261, 2.544], [2.189, 0.672, 7.492], [3.53, 1.373, 0.056], [10.343, 6.937, 8.947]], "O": [[1.098, 2.33, 5.639], [9.53, 4.238, 4.982], [5.486, 7.163, 3.375], [8.579, 3.225, 1.761], [10.071, 10.376, 3.136], [6.2, 1.122, 5.816], [8.454, 2.7, 9.676], [8.589, 0.679, 0.967], [3.139, 7.241, 5.053], [9.804, 5.516, 1.719], [3.584, 3.48, 1.493], [8.245, 5.878, 6.656], [6.945, 4.028, 5.059], [0.023, 2.222, 8.053], [0.542, 3.546, 0.371], [2.862, 1.436, 2.948], [1.291, 0.695, 1.152], [6.378, 8.162, 0.966], [5.058, 4.82, 7.848], [2.545, 3.254, 7.756], [9.233, 8.575, 1.391], [3.273, 6.56, 8.461], [5.104, 4.631, 3.445], [10.168, 10.143, 6.952], [6.378, 2.184, 0.758], [5.125, 2.087, 8.066], [4.737, 10.378, 1.716], [5.282, 7.183, 6.614], [8.281, 3.437, 7.218], [5.283, 9.307, 4.504], [5.341, 10.125, 8.031], [1.67, 9.925, 5.093], [1.036, 7.147, 3.384], [1.826, 4.951, 4.816], [5.543, 5.763, 1.092], [4.436, 3.254, 5.579], [5.621, 2.173, 3.419], [7.976, 9.482, 5.728], [8.281, 8.654, 8.135], [1.601, 8.435, 7.318], [5.72, 7.016, 9.122]], "Si": [[8.837, 2.288, 8.179], [4.779, 5.877, 2.532], [8.006, 2.161, 0.683], [4.825, 6.385, 7.92], [2.032, 7.499, 2.098], [1.437, 2.225, 7.207], [10.052, 3.911, 1.73], [6.2, 0.987, 7.419], [5.542, 3.457, 4.468], [6.398, 6.766, 0.123], [2.271, 6.287, 4.12], [1.309, 9.872, 6.681], [8.837, 10.005, 2.143], [8.262, 4.383, 5.916], [8.598, 9.908, 7.127]], "Ta": [[4.77, 1.983, 1.684], [3.694, 0.47, 8.743], [5.785, 9.036, 2.522], [8.58, 6.834, 8.288], [1.885, 2.55, 1.331], [9.81, 6.992, 0.558], [1.938, 7.684, 9.053], [1.557, 0.078, 3.302]]}}, "structure_relaxed_by_dft": {"cubic_cell_side_angstrom": 10.425, "positions_angstrom": {"Al": [[2.785, 10.178, 0.755], [4.778, 7.713, 5.063], [0.695, 3.697, 4.618], [4.236, 3.439, 7.302], [6.77, 10.267, 4.825]], "N": [[2.909, 9.276, 9.572], [7.371, 9.942, 3.036], [7.888, 0.811, 7.868], [1.368, 7.331, 0.54], [0.766, 3.186, 2.824], [2.495, 9.146, 2.295], [8.033, 6.42, 10.178], [3.125, 6.271, 2.531], [2.193, 0.638, 7.434], [3.477, 1.387, 0.025], [10.357, 6.914, 8.988]], "O": [[1.074, 2.402, 5.709], [9.513, 4.282, 4.93], [5.464, 7.209, 3.359], [8.616, 3.193, 1.746], [10.069, 10.41, 3.123], [6.214, 1.123, 5.826], [8.436, 2.713, 9.648], [8.582, 0.669, 0.945], [3.135, 7.277, 5.047], [9.83, 5.497, 1.773], [3.643, 3.456, 1.475], [8.273, 5.783, 6.767], [6.914, 4.053, 5.101], [0.051, 2.156, 8.132], [0.572, 3.556, 0.382], [2.875, 1.451, 2.896], [1.255, 0.717, 1.153], [6.31, 8.186, 0.962], [5.089, 4.821, 7.838], [2.587, 3.178, 7.859], [9.213, 8.568, 1.437], [3.309, 6.569, 8.449], [5.038, 4.723, 3.533], [10.144, 10.122, 6.866], [6.382, 2.185, 0.753], [5.135, 2.067, 8.055], [4.748, 10.4, 1.694], [5.321, 7.188, 6.596], [8.331, 3.298, 7.124], [5.267, 9.335, 4.478], [5.298, 10.11, 8.008], [1.66, 9.919, 5.044], [1.042, 7.19, 3.364], [1.817, 4.995, 4.827], [5.56, 5.766, 1.11], [4.384, 3.27, 5.599], [5.597, 2.282, 3.411], [7.91, 9.407, 5.75], [8.307, 8.601, 8.133], [1.576, 8.413, 7.298], [5.769, 7.001, 9.115]], "Si": [[8.858, 2.216, 8.168], [4.766, 5.909, 2.535], [8.009, 2.162, 0.659], [4.87, 6.382, 7.905], [2.039, 7.511, 2.08], [1.445, 2.209, 7.253], [10.08, 3.888, 1.747], [6.194, 0.96, 7.425], [5.503, 3.525, 4.516], [6.41, 6.769, 0.144], [2.256, 6.319, 4.119], [1.29, 9.85, 6.629], [8.844, 10.02, 2.139], [8.277, 4.358, 5.913], [8.58, 9.853, 7.121]], "Ta": [[4.79, 1.971, 1.716], [3.67, 0.499, 8.725], [5.783, 9.064, 2.529], [8.599, 6.792, 8.345], [1.906, 2.548, 1.302], [9.839, 6.976, 0.626], [1.939, 7.661, 9.013], [1.565, 0.085, 3.263]]}}, "run_times": ["a learned potential's quench at 7 K/ps in LAMMPS, 4 melts to a run, 4 runs (398 to 401 atoms): 2,659 to 3,710 s each on 4 vCPUs (AMD EPYC, Intel Xeon).", "a learned potential's quench of 6 small cells in LAMMPS (83 atoms): 205 s on 4 vCPUs (AMD EPYC).", "r²SCAN relaxation, 6 runs (80 to 83 atoms): 44 to 97 s each on 16 vCPUs (Intel Xeon).", "r²SCAN single point, 6 runs (80 to 83 atoms): 6 to 22 s each on 16 vCPUs (Intel Xeon).", "HSE06 single point, 6 runs (80 to 83 atoms): 16 to 48 s each on 16 vCPUs (Intel Xeon)."]}